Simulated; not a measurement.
{"formula": "Li4Gd3Pb4", "space_group": "Immm", "property": "orbital make-up of the electronic states", "method": {"name": "r²SCAN, with Löwdin's projections of the states", "program": "our DFT code", "known_error": "In our tests on 61 crystals, our DFT code and VASP agreed within 0.05 eV on a centre and 1 point on a share nine times in ten, but another choice of orbitals often changes a share by 10 to 60% of itself, and typically moves a centre by 0.1 eV, or by 0.3 for an early metal's d and 0.7 for a metal's p."}, "notes": ["Our DFT code projects the states on free atoms' orbitals, made orthogonal by Löwdin's method, and our own script averages over energy, so counts and shares are approximate.", "A shell's centre is the mean energy of the middle 80% of its filled states, over all its element's atoms, and its marks are the means around their 10% and 90% points. Its count includes its share of the bonds, so a formally empty shell has one too.", "r²SCAN puts Gd's filled 4f states about 3 eV too high, and its empty ones too low.", "Energies are from the Fermi level, and states are counted down to −12 eV, or −17 for Gd 5d, Pb 6s and Pb 6p. A shell may have gaps between its marks, so its centre is a mean and needn't be a level. Weight in a distant band can pull a mark far out, and the centre too.", "Densities of states are of both spins, and are converged to about 5%, except beside narrow peaks and in dips. Those at the Fermi level are averaged over about 0.1 eV, so beside a steep edge they take in its tail.", "The rest of the states lies in shells that aren't named, such as most elements' outer s, or in no orbital, as between the atoms. Most metals' empty p shells aren't projected on, so their neighbours' counts and shares take in part of that weight.", "The d shell of Gd is wide enough to take in part of the neighbours' states, so its weight in the filled states and at the Fermi level can be too high.", "These states are calculated without spin–orbit coupling, which would split Gd 4f and Pb 6p.", "The remaining notes are on the crystal's structure and ground state.", "r²SCAN can choose the wrong magnetic order in a metal."], "structure": {"cell": {"a": 4.669, "b": 7.257, "c": 15.338}, "sites": [["Li", "8l", 0, 0.3096, 0.3259], ["Gd", "2a", 0, 0, 0], ["Gd", "4j", 0.5, 0, 0.3728], ["Pb", "4h", 0, 0.2055, 0.5], ["Pb", "4i", 0, 0, 0.2144]], "relaxed_in": "r²SCAN", "starting_structure": "a guess, made by putting other elements into another crystal's structure, and relaxing or resizing it with learned potentials"}, "values": {"filled_shells": {"Gd 5d": {"electrons_per_atom": 2.1, "centre_eV": -1.7, "lower_mark_eV": -6.7, "upper_mark_eV": -0.5}, "Gd 4f": {"electrons_per_atom": 7.0, "centre_eV": -5.84, "lower_mark_eV": -5.9, "upper_mark_eV": -5.7}, "Pb 6s": {"electrons_per_atom": 1.5, "centre_eV": -8.52, "lower_mark_eV": -9.7, "upper_mark_eV": -6.6}, "Pb 6p": {"electrons_per_atom": 3.3, "centre_eV": -1.7, "lower_mark_eV": -3.2, "upper_mark_eV": -0.6}}, "states_at_the_fermi_level_per_eV_per_atom": 0.22, "mean_states_per_eV_per_atom_in_ranges_from_the_fermi_level": {"−1.5 to 0 eV": 0.64, "−0.3 to 0 eV": 0.26, "0 to 0.3 eV": 0.21, "0 to 1.5 eV": 1.5}, "shares_at_the_fermi_level_percent": {"Pb 6p": 46, "Gd 5d": 42, "Gd 4f": 4, "Pb 6s": 2, "the rest": 6}, "states_at_the_fermi_level_per_eV_per_atom_of_its_element": {"Gd 5d": 0.34, "Gd 4f": 0.032, "Pb 6s": 0.012, "Pb 6p": 0.29}}, "ground_state": {"method": "r²SCAN", "program": "our DFT code", "energy_above_hull_meV_per_atom": 0, "magnetic_order": "antiferromagnetic"}, "notes_on_the_results": {"notes": ["Within 1.5 eV of the Fermi level the density of states, per eV and atom and averaged over about 0.1 eV, is highest (6.75) at +1.30 eV. It stays above half of that from +1.18 to +1.43 eV. Within 1.5 eV of the Fermi level it is lowest (0.20) at +0.50 eV."]}, "run_times": {"this_property": ["Our DFT code, r²SCAN single point with density of states (22 atoms, 120 k-points, 630-point k-mesh for the density of states, spin-polarised): 65 s on 16 vCPUs (AMD EPYC)."]}}